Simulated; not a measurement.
{"material": "P2₁3 RhSi(110) on Fd-3m Si(110)", "family": "metals on semiconductors and insulators", "design": {"substrate": "Si", "film": "RhSi", "fit": 1}, "method": "One abrupt interface between two stoichiometric slabs in vacuum, at 0 K, with the film strained to the substrate. Indices are on the axes of each space group's standard setting. Each crystal was relaxed beforehand in r²SCAN+rVV10 in VASP. The learned potential PET-MAD ranked its faces and endings, and with D3 chose the arrangement, and but for magnetic metals and some other magnets set the film's thinning and inner displacements and each slab's far face, which DFT holds as they are. r²SCAN+rVV10 in our DFT code (PAW, 480 eV, dipole correction) relaxed up to 6 Å on each side of the interface, and the same atoms of each slab alone, for up to three pairs of endings. The values are those of the pair with the highest work of separation less the cost of its two cuts, which is the potential's less what the bare slabs gain in DFT. Band edges are those of the unstrained bulk crystals in HSE06, plus any spin–orbit shift from r²SCAN in VASP, lined up by the atoms' potentials in each slab's middle, and followed to the interface along any field there.", "check_against_measurements": {"summary": "The barriers were compared with published measurements on 249 pairs, whatever face was measured and with a pair's two barriers related by its measured gap, and were 0.45 eV off for electrons and 0.53 for holes (root mean square), with the largest misses on wide gaps. Their differences between two substrates under one metal beat predicting none, though for electrons only narrowly without the gaps of over 5 eV, but those between two metals on one substrate didn't: they were 0.44 eV off against 0.38, though 70% of those measured at 0.2 eV or more had the right sign. The works were compared with those of 62 pairs, mostly from liquid drops on ceramics or glass and then raised by 28% (the median by which the solid metals' calculated surface energies exceed their liquids' measured surface tensions), and were 0.76 J/m² too high on average, most of all on nitrides, SiC and diamond, and their differences were worse than predicting none (1.04 against 0.54 J/m²). The dipole is unchecked. Where two metals' barriers were calculated to differ by 0.65 eV or more, the measured difference was typically a third of that, so a ranking of metals is the calculation's, and may not hold in real contacts. The 25 electron barriers that were calculated at 0.6 eV or less, with 1.5 eV or more for holes, were 0.5 eV too low on average. About a fifth of the library was added after this comparison: most of its magnets, ordered alloys and semimetals, every crystal of over 24 atoms, and those with Pr, Nd or a noble gas. Eleven electron barriers with those metals, seven of them Cr's, were then 0.77 eV off, or 0.43 without Cr on BN, which was 2.2 eV too low. Three more were stopped unfinished.", "properties": {"electron barrier": {"bar": "missed, with an error in a change of substrate of 0.63 eV, against a bar of 0.40 and 1.31 for predicting no change", "least_change_taken_as_resolved": "0.65 eV"}, "hole barrier": {"bar": "missed, with an error in a change of substrate of 0.80 eV, against a bar of 0.40 and 1.71 for predicting no change", "least_change_taken_as_resolved": "0.8 eV"}}, "failed": {"a barrier's change between two metals on one substrate": "an error of 0.44 eV, against a bar of 0.40 and 0.38 for predicting no change", "work of separation": "an error in a change of 1.04 J/m², against a bar of 0.45 and 0.54 for predicting no change"}}, "known_limit": "Against measurements of liquid metals on crystals with a gap, this method's works of separation did worse than predicting no change. They are those of ideal, clean faces, and can be many times the measured ones, above all on diamond, SiC and nitrides. Our DFT code often warns that a k-mesh, which is shifted off Γ, lacks the crystal's symmetry. For 107 bulk crystals with that warning, the HSE06 gaps were within 0.1 eV of VASP's. Its effect on the slabs is untested.", "warnings": ["Nothing tests how far the two crystals would react in time, or whether this interface could be grown. Other faces, endings or oxygen contents can give very different values."], "caution": "Some of these results are doubtful; see the notes after them.", "substrate": {"formula": "Si", "space_group": "Fd-3m", "lattice_lengths_A": [5.431, 5.431, 5.431], "face": "(110)", "cells_in_the_ending": 1, "outer_planes_before_relaxing": "Si₂, Si₂ at 1.9 Å", "hse06_gap_eV": 1.12, "r2scan_rvv10_gap_without_spin_orbit_coupling_eV": 0.72, "spin_orbit_coupling_included": false, "bare_ionisation_energy_eV": 5.53, "bare_electron_affinity_eV": 4.42}, "film": {"formula": "RhSi", "space_group": "P2_13", "lattice_lengths_A": [4.678, 4.678, 4.678], "face": "(110)", "cells_in_the_ending": 1, "outer_planes_before_relaxing": "Si, RhSi at 0.6 Å, Rh at 1.2 Å, Rh at 1.6 Å", "on_the_relaxed_bare_face": "each element's outermost atom lies at a depth of 0.0 Å for Si and 0.5 Å for Rh", "note": "The lattice lengths are the unstrained crystal's, and the bare levels the strained film's.", "bare_work_function_eV": 5.14}, "fit": "2 cells of RhSi(110) on 3 of Si(110), with [1-10] along [1-1-2], in 62.6 Å² and 142 atoms; the film is strained by +0.5% and +0.5% in the plane and −0.2% along its normal", "values": {"electron_barrier_eV": 0.69, "hole_barrier_eV": 0.43, "work_of_separation_J_per_m2": 2.5, "shortest_distance_across_A": 2.26, "interface_dipole_eV": 0.03}, "standard_errors": {}, "definitions": {"electron_barrier_eV": "The substrate's conduction edge less the Fermi level.", "hole_barrier_eV": "The Fermi level less the substrate's valence edge.", "work_of_separation_J_per_m2": "The energy to part the interface into two relaxed slabs, with the film still strained.", "shortest_distance_across_A": "The shortest distance between an atom of the substrate and one of the film.", "interface_dipole_eV": "How far joining raises the film's levels against the substrate's, from where a common vacuum level puts them."}, "search": ["the learned potential PET-MAD, with D3's dispersion, relaxed 32 placings, and has a work of separation of 2.65 J/m² for this one", "Si ends, before relaxing and in one cell of its face, in Si₂, Si₂ at 1.9 Å", "RhSi ends, before relaxing and in one cell of its face, in Si, RhSi at 0.6 Å, Rh at 1.2 Å, Rh at 1.6 Å", "the far face of Si, away from the interface, is capped with hydrogen, which the count of atoms includes", "RhSi is chiral, and the search may have laid it in either hand"], "other_endings": [], "bonding": "shortest distance across 2.26 Å (Si–Si, the film's atom first); contacts within 1.17 times their covalent radii and 0.7 Å of both atoms' shortest: Si–Si 8.0 per nm² at 2.26–2.56 Å, Rh–Si 11.2 per nm² at 2.36–2.69 Å", "structure": {"cell_A": [[3.84, 5.431, 0.0], [-7.681, 5.431, 0.0], [0.0, 0.0, 50.4]], "symbols": "Si Si Si Si Si Si Si Si Si Si Si Si Si Si Si Si Si Si Si Si Si Si Si Si H H Si Si Si Si Si Si Si Si Si Si Si Si Si Si Si Si Si Si Si Si Si Si Si Si H H Si Si Si Si Si Si Si Si Si Si Si Si Si Si Si Si Si Si Si Si Si Si Si Si H H Si Rh Si Rh Rh Rh Si Si Si Rh Si Rh Rh Rh Si Si Si Rh Si Rh Rh Rh Si Si Si Rh Si Rh Rh Rh Si Si Si Rh Si Rh Rh Rh Si Si Si Rh Si Rh Rh Rh Si Si Si Rh Si Rh Rh Rh Si Si Si Rh Si Rh Rh Rh Si Si", "substrate_atoms": 78, "positions_from_the_learned_potential_A": [[-3.83, 6.79, 8.37], [-1.91, 5.45, 8.37], [-5.75, 4.08, 10.26], [-3.83, 8.15, 10.27], [-3.84, 6.79, 12.18], [-1.92, 5.44, 12.18], [-1.92, 9.5, 14.09], [-3.84, 8.15, 14.09], [-3.84, 6.79, 16.01], [-1.92, 5.43, 16.01], [-5.76, 4.07, 17.93], [-3.84, 8.15, 17.93], [-3.84, 6.79, 19.85], [-1.92, 5.43, 19.85], [-1.92, 9.5, 21.77], [-3.84, 8.15, 21.77], [-3.84, 6.79, 23.69], [-1.92, 5.43, 23.69], [-1.93, 9.49, 25.6], [-3.84, 8.14, 25.61], [-3.84, 6.77, 27.52], [-1.91, 5.41, 27.47], [-1.93, 9.5, 29.46], [-3.88, 8.16, 29.43], [-3.83, 7.65, 7.15], [-1.91, 4.58, 7.15], [0.01, 1.35, 8.37], [-5.75, 5.45, 8.37], [1.93, 4.08, 10.26], [0.01, 2.72, 10.27], [0.0, 1.36, 12.18], [-5.76, 5.44, 12.18], [1.92, 4.07, 14.09], [0.0, 2.72, 14.09], [0.0, 1.36, 16.01], [-5.76, 5.43, 16.01], [1.92, 4.07, 17.93], [0.0, 2.72, 17.93], [-0.0, 1.36, 19.85], [-5.76, 5.43, 19.85], [1.92, 4.07, 21.77], [0.0, 2.72, 21.77], [0.0, 1.36, 23.69], [-5.76, 5.43, 23.69], [1.92, 4.07, 25.6], [0.0, 2.71, 25.64], [-0.01, 1.33, 27.58], [-5.76, 5.42, 27.51], [1.89, 4.1, 29.34], [0.21, 2.42, 29.68], [0.01, 2.22, 7.15], [-5.75, 4.58, 7.15], [0.01, 6.79, 8.37], [1.93, 5.45, 8.37], [-1.91, 4.08, 10.26], [-3.83, 2.72, 10.27], [0.0, 6.79, 12.18], [1.92, 5.44, 12.18], [-1.92, 4.07, 14.09], [0.0, 8.15, 14.09], [-0.0, 6.79, 16.01], [1.92, 5.43, 16.01], [-1.92, 4.07, 17.93], [-3.84, 2.72, 17.93], [-0.0, 6.79, 19.85], [1.92, 5.43, 19.85], [-1.92, 4.07, 21.77], [-3.84, 2.72, 21.77], [0.0, 6.79, 23.69], [1.92, 5.43, 23.69], [-1.92, 4.06, 25.58], [-0.01, 8.14, 25.63], [-0.03, 6.8, 27.59], [1.88, 5.46, 27.48], [-1.76, 3.89, 29.22], [0.11, 8.03, 29.63], [0.01, 7.65, 7.15], [1.93, 4.58, 7.15], [-5.21, 5.06, 43.25], [0.21, 0.47, 42.72], [-3.72, 8.92, 42.63], [-2.14, 7.14, 42.05], [-4.99, 7.04, 41.86], [-5.75, 4.38, 41.04], [-3.35, 5.2, 41.33], [3.42, 5.18, 40.53], [-3.31, 7.86, 40.11], [2.13, 3.22, 39.49], [-5.56, 6.18, 39.5], [-4.01, 4.31, 38.85], [-3.05, 9.74, 38.47], [-3.84, 7.02, 37.88], [-1.46, 7.87, 37.88], [1.53, 2.43, 37.27], [-5.19, 5.15, 36.83], [0.22, 0.53, 36.23], [-3.63, 8.87, 36.22], [-2.08, 7.03, 35.61], [-4.98, 7.04, 35.26], [-5.8, 4.33, 34.62], [-3.36, 5.14, 34.67], [3.46, 5.17, 33.93], [-3.32, 7.93, 33.65], [2.12, 3.31, 32.99], [-5.59, 6.19, 33.03], [-4.02, 4.3, 32.46], [-3.01, 9.77, 31.89], [-3.78, 7.0, 31.46], [-1.52, 7.86, 31.56], [-5.89, 6.25, 30.63], [-1.37, 2.35, 43.25], [-3.63, 3.19, 42.72], [0.12, 6.2, 42.63], [1.7, 4.43, 42.05], [-1.15, 4.32, 41.86], [-1.91, 1.66, 41.04], [0.49, 2.49, 41.33], [-0.42, 7.9, 40.53], [0.53, 5.15, 40.11], [-1.71, 5.94, 39.49], [-1.72, 3.46, 39.5], [-0.17, 1.59, 38.85], [0.79, 7.02, 38.47], [0.0, 4.31, 37.88], [2.38, 5.16, 37.88], [-2.31, 5.14, 37.27], [-1.35, 2.43, 36.83], [-3.62, 3.25, 36.23], [0.21, 6.16, 36.22], [1.75, 4.34, 35.6], [-1.11, 4.3, 35.26], [-1.87, 1.6, 34.52], [0.46, 2.47, 34.57], [-0.36, 7.85, 34.02], [0.57, 5.14, 33.5], [-1.69, 5.91, 33.07], [-1.7, 3.37, 32.79], [-0.15, 1.55, 32.1], [0.69, 7.06, 31.9], [-0.07, 4.3, 31.18], [2.26, 5.19, 31.39], [-2.42, 5.2, 30.95]], "relaxed_positions_A": [[-3.83, 6.79, 8.37], [-1.91, 5.45, 8.37], [-5.75, 4.08, 10.26], [-3.83, 8.15, 10.27], [-3.84, 6.79, 12.18], [-1.92, 5.44, 12.18], [-1.92, 9.5, 14.09], [-3.84, 8.15, 14.09], [-3.84, 6.79, 16.01], [-1.92, 5.43, 16.01], [-5.76, 4.07, 17.93], [-3.84, 8.15, 17.93], [-3.84, 6.79, 19.85], [-1.92, 5.43, 19.85], [-1.92, 9.5, 21.77], [-3.84, 8.15, 21.77], [-3.84, 6.79, 23.69], [-1.92, 5.43, 23.69], [-1.93, 9.48, 25.61], [-3.85, 8.13, 25.61], [-3.86, 6.76, 27.52], [-1.9, 5.42, 27.49], [-1.96, 9.47, 29.48], [-3.89, 8.14, 29.41], [-3.83, 7.65, 7.15], [-1.91, 4.58, 7.15], [0.01, 1.35, 8.37], [-5.75, 5.45, 8.37], [1.93, 4.08, 10.26], [0.01, 2.72, 10.27], [0.0, 1.36, 12.18], [-5.76, 5.44, 12.18], [1.92, 4.07, 14.09], [0.0, 2.72, 14.09], [0.0, 1.36, 16.01], [-5.76, 5.43, 16.01], [1.92, 4.07, 17.93], [0.0, 2.72, 17.93], [0.0, 1.36, 19.85], [-5.76, 5.43, 19.85], [1.92, 4.07, 21.77], [0.0, 2.72, 21.77], [0.0, 1.36, 23.69], [-5.76, 5.43, 23.69], [1.91, 4.07, 25.6], [-0.0, 2.71, 25.64], [-0.02, 1.34, 27.58], [-5.77, 5.42, 27.52], [1.9, 4.12, 29.35], [0.23, 2.42, 29.68], [0.01, 2.22, 7.15], [-5.75, 4.58, 7.15], [0.01, 6.79, 8.37], [1.93, 5.45, 8.37], [-1.91, 4.08, 10.26], [-3.83, 2.72, 10.27], [0.0, 6.79, 12.18], [1.92, 5.44, 12.18], [-1.92, 4.07, 14.09], [0.0, 8.15, 14.09], [0.0, 6.79, 16.01], [1.92, 5.43, 16.01], [-1.92, 4.07, 17.93], [-3.84, 2.72, 17.93], [0.0, 6.79, 19.85], [1.92, 5.43, 19.85], [-1.92, 4.07, 21.77], [-3.84, 2.72, 21.77], [0.0, 6.79, 23.69], [1.92, 5.43, 23.69], [-1.92, 4.07, 25.59], [-0.01, 8.15, 25.64], [-0.03, 6.83, 27.6], [1.87, 5.47, 27.48], [-1.73, 3.93, 29.28], [0.13, 8.06, 29.65], [0.01, 7.65, 7.15], [1.93, 4.58, 7.15], [-5.19, 5.08, 43.31], [0.23, 0.49, 42.79], [-3.7, 8.94, 42.69], [-2.12, 7.16, 42.11], [-4.97, 7.06, 41.92], [-5.73, 4.4, 41.11], [-3.33, 5.22, 41.39], [3.45, 5.2, 40.59], [-3.29, 7.88, 40.17], [2.15, 3.24, 39.55], [-5.54, 6.2, 39.56], [-3.99, 4.33, 38.91], [-3.03, 9.76, 38.54], [-3.82, 7.04, 37.94], [-1.43, 7.89, 37.94], [1.55, 2.45, 37.34], [-5.17, 5.17, 36.89], [0.24, 0.55, 36.29], [-3.61, 8.89, 36.29], [-2.07, 7.05, 35.68], [-4.97, 7.06, 35.32], [-5.78, 4.35, 34.66], [-3.34, 5.17, 34.73], [3.46, 5.16, 33.98], [-3.3, 7.96, 33.68], [2.14, 3.29, 33.03], [-5.53, 6.17, 33.07], [-3.93, 4.31, 32.53], [-2.94, 9.79, 31.87], [-3.74, 7.03, 31.49], [-1.45, 7.91, 31.62], [-5.88, 6.31, 30.66], [-1.35, 2.37, 43.31], [-3.61, 3.21, 42.79], [0.14, 6.22, 42.69], [1.72, 4.45, 42.11], [-1.13, 4.34, 41.92], [-1.89, 1.68, 41.11], [0.51, 2.51, 41.39], [-0.39, 7.92, 40.59], [0.55, 5.17, 40.17], [-1.69, 5.96, 39.55], [-1.7, 3.48, 39.56], [-0.15, 1.61, 38.91], [0.81, 7.04, 38.54], [0.02, 4.33, 37.94], [2.41, 5.18, 37.94], [-2.29, 5.16, 37.34], [-1.33, 2.45, 36.89], [-3.6, 3.27, 36.29], [0.23, 6.18, 36.29], [1.78, 4.35, 35.66], [-1.08, 4.31, 35.3], [-1.84, 1.6, 34.57], [0.48, 2.49, 34.62], [-0.33, 7.87, 34.08], [0.6, 5.14, 33.53], [-1.66, 5.96, 33.12], [-1.63, 3.38, 32.84], [-0.12, 1.53, 32.19], [0.72, 7.07, 31.96], [-0.01, 4.26, 31.18], [2.33, 5.18, 31.4], [-2.36, 5.27, 30.98]], "largest_force_eV_per_A": 0.042}, "notes_on_the_results": {"warnings": ["Alone, the slab of Si has states deep in its gap, as a face that isn't fully reconstructed does. Its bare levels, the dipole and the work may therefore be far from a real surface's, and so may the line-up where the crystals hardly bond.", "The joined cell has rearranged, moving an atom of Si in RhSi by 1.6 Å, and another search could end elsewhere."]}, "run_times": ["structure search with the learned potential PET-MAD and D3 (142 atoms): 326 s on 16 vCPUs (AMD EPYC).", "r²SCAN+rVV10 potentials and edges of a bulk crystal in our DFT code (2 atoms): 5 s on 16 vCPUs (Intel Xeon).", "HSE06 band edges of a bulk crystal in our DFT code (2 atoms): 6 s on 16 vCPUs (Intel Xeon).", "r²SCAN+rVV10 relaxation of a slab in our DFT code, 3 runs (64 to 142 atoms): 127 to 359 s each on 16 vCPUs (AMD EPYC, Intel Xeon).", "r²SCAN+rVV10 single point of a slab in our DFT code, 3 runs (64 to 142 atoms): 74 to 224 s each on 16 vCPUs (AMD EPYC, Intel Xeon)."]}